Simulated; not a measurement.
{"material": "Im-3m Li(100) on F-43m AlP(100)", "family": "metals on semiconductors and insulators", "design": {"substrate": "AlP", "film": "Li", "fit": 1}, "method": "One abrupt interface between two stoichiometric slabs in vacuum, at 0 K, with the film strained to the substrate. Indices are on the axes of each space group's standard setting. Each crystal was relaxed beforehand in r²SCAN+rVV10 in VASP. The learned potential PET-MAD ranked its faces and endings, and with D3 chose the arrangement, and but for magnetic metals and some other magnets set the film's thinning and inner displacements and each slab's far face, which DFT holds as they are. r²SCAN+rVV10 in our DFT code (PAW, 480 eV, dipole correction) relaxed up to 6 Å on each side of the interface, and the same atoms of each slab alone, for up to three pairs of endings. The values are those of the pair with the highest work of separation less the cost of its two cuts, which is the potential's less what the bare slabs gain in DFT. Band edges are those of the unstrained bulk crystals in HSE06, plus any spin–orbit shift from r²SCAN in VASP, lined up by the atoms' potentials in each slab's middle, and followed to the interface along any field there.", "check_against_measurements": {"summary": "The barriers were compared with published measurements on 249 pairs, whatever face was measured and with a pair's two barriers related by its measured gap, and were 0.45 eV off for electrons and 0.53 for holes (root mean square), with the largest misses on wide gaps. Their differences between two substrates under one metal beat predicting none, though for electrons only narrowly without the gaps of over 5 eV, but those between two metals on one substrate didn't: they were 0.44 eV off against 0.38, though 70% of those measured at 0.2 eV or more had the right sign. The works were compared with those of 62 pairs, mostly from liquid drops on ceramics or glass and then raised by 28% (the median by which the solid metals' calculated surface energies exceed their liquids' measured surface tensions), and were 0.76 J/m² too high on average, most of all on nitrides, SiC and diamond, and their differences were worse than predicting none (1.04 against 0.54 J/m²). The dipole is unchecked. Where two metals' barriers were calculated to differ by 0.65 eV or more, the measured difference was typically a third of that, so a ranking of metals is the calculation's, and may not hold in real contacts. The 25 electron barriers that were calculated at 0.6 eV or less, with 1.5 eV or more for holes, were 0.5 eV too low on average. About a fifth of the library was added after this comparison: most of its magnets, ordered alloys and semimetals, every crystal of over 24 atoms, and those with Pr, Nd or a noble gas. Eleven electron barriers with those metals, seven of them Cr's, were then 0.77 eV off, or 0.43 without Cr on BN, which was 2.2 eV too low. Three more were stopped unfinished.", "properties": {"electron barrier": {"bar": "missed, with an error in a change of substrate of 0.63 eV, against a bar of 0.40 and 1.31 for predicting no change", "least_change_taken_as_resolved": "0.65 eV"}, "hole barrier": {"bar": "missed, with an error in a change of substrate of 0.80 eV, against a bar of 0.40 and 1.71 for predicting no change", "least_change_taken_as_resolved": "0.8 eV"}}, "failed": {"a barrier's change between two metals on one substrate": "an error of 0.44 eV, against a bar of 0.40 and 0.38 for predicting no change", "work of separation": "an error in a change of 1.04 J/m², against a bar of 0.45 and 0.54 for predicting no change"}}, "known_limit": "Against measurements of liquid metals on crystals with a gap, this method's works of separation did worse than predicting no change. They are those of ideal, clean faces, and can be many times the measured ones, above all on diamond, SiC and nitrides. Our DFT code often warns that a k-mesh, which is shifted off Γ, lacks the crystal's symmetry. For 107 bulk crystals with that warning, the HSE06 gaps were within 0.1 eV of VASP's. Its effect on the slabs is untested.", "warnings": ["Nothing tests how far the two crystals would react in time, or whether this interface could be grown. Other faces, endings or oxygen contents can give very different values."], "caution": "Some of these results are doubtful; see the notes after them.", "substrate": {"formula": "AlP", "space_group": "F-43m", "lattice_lengths_A": [5.464, 5.464, 5.464], "face": "(100)", "cells_in_the_ending": 2, "outer_planes_before_relaxing": "Al, P₂ at 1.4 Å, Al₂ at 2.7 Å", "on_the_relaxed_bare_face": "each element's outermost atom lies at a depth of 0.0 Å for Al and 0.0 Å for P", "hse06_gap_eV": 2.27, "r2scan_rvv10_gap_without_spin_orbit_coupling_eV": 1.86, "spin_orbit_coupling_included": false, "bare_ionisation_energy_eV": 6.1, "bare_electron_affinity_eV": 3.84}, "film": {"formula": "Li", "space_group": "Im-3m", "lattice_lengths_A": [3.474, 3.474, 3.474], "face": "(100)", "cells_in_the_ending": 1, "outer_planes_before_relaxing": "Li, Li at 1.7 Å", "note": "The lattice lengths are the unstrained crystal's, and the bare levels the strained film's.", "bare_work_function_eV": 3.09}, "fit": "5 cells of Li(100) on 4 of AlP(100), with [012] along [01-1], in 59.7 Å² and 91 atoms; the film is strained by −0.5% and −0.5% in the plane and +1.0% along its normal", "values": {"electron_barrier_eV": 0.35, "hole_barrier_eV": 1.92, "work_of_separation_J_per_m2": 2.03, "shortest_distance_across_A": 2.36, "interface_dipole_eV": -1.09}, "standard_errors": {}, "definitions": {"electron_barrier_eV": "The substrate's conduction edge less the Fermi level.", "hole_barrier_eV": "The Fermi level less the substrate's valence edge.", "work_of_separation_J_per_m2": "The energy to part the interface into two relaxed slabs, with the film still strained.", "shortest_distance_across_A": "The shortest distance between an atom of the substrate and one of the film.", "interface_dipole_eV": "How far joining raises the film's levels against the substrate's, from where a common vacuum level puts them."}, "search": ["the learned potential PET-MAD, with D3's dispersion, relaxed 32 placings of 2 pairs of endings, and has a work of separation of 2.11 J/m² for this one", "AlP(100) is made neutral by a partly filled outer plane, and ends, before relaxing and in 2 cells of its face, in Al, P₂ at 1.4 Å, Al₂ at 2.7 Å"], "other_endings": ["in the same DFT with AlP ending in P, Al₂ at 1.4 Å, P₂ at 2.7 Å, which ranks 0.14 J/m² behind: electron barrier 0.18 eV, hole barrier 2.09 eV, dipole −2.20 eV and work of separation 2.20 J/m², with a bare ionisation energy of 7.38 eV for AlP and Li–P nearest across (its joined cell's furthest atom, of Li, moved 3.72 Å; less sure, for a field in a slab, states deep in a bare slab's gap and a rearranged joined cell)"], "bonding": "shortest distance across 2.36 Å (Li–P, the film's atom first); contacts within 1.17 times their covalent radii and 0.7 Å of both atoms' shortest: Li–P 18.4 per nm² at 2.36–2.69 Å, Li–Al 26.8 per nm² at 2.63–2.90 Å", "structure": {"cell_A": [[0.0, 7.727, 0.0], [-7.727, 0.0, 0.0], [0.0, 0.0, 43.2]], "symbols": "Al P P Al Al P P Al Al P P Al Al P P Al Al P P Al Al P P Al Al P P Al Al P P Al Al P P Al Al P P Al Al P P Al Al P P Al Al P P Al Al P P Al Li Li Li Li Li Li Li Li Li Li Li Li Li Li Li Li Li Li Li Li Li Li Li Li Li Li Li Li Li Li Li Li Li Li Li", "substrate_atoms": 56, "positions_from_the_learned_potential_A": [[-5.79, 1.93, 7.55], [-1.93, 3.62, 7.52], [-5.79, 4.12, 7.52], [-7.73, 0.0, 8.93], [-0.0, 3.86, 8.93], [-0.02, 5.79, 10.32], [-7.71, 1.93, 10.32], [-1.93, 5.8, 11.69], [-1.93, 1.93, 11.67], [-1.93, 3.86, 13.05], [-5.8, 3.86, 13.05], [-3.86, 3.86, 14.41], [0.0, 3.86, 14.41], [0.0, 5.8, 15.78], [0.0, 1.93, 15.78], [-5.8, 1.93, 17.14], [-1.93, 1.93, 17.14], [-1.93, 3.86, 18.51], [-5.8, 3.86, 18.51], [-3.85, 3.9, 19.85], [-0.0, 3.9, 19.86], [-0.01, 5.81, 21.28], [-0.03, 1.92, 21.18], [-1.92, 5.79, 22.67], [-1.93, 1.92, 22.56], [-1.99, 3.81, 24.08], [-5.94, 3.78, 24.01], [-0.06, 3.69, 25.61], [-1.93, 5.8, 7.55], [-5.79, 7.48, 7.52], [-1.93, 0.25, 7.52], [-3.86, 3.86, 8.93], [-3.86, 7.72, 8.93], [-3.88, 1.93, 10.32], [-3.85, 5.79, 10.32], [-5.79, 1.93, 11.69], [-5.8, 5.79, 11.67], [-5.8, 0.0, 13.05], [-1.93, 0.0, 13.05], [0.0, 0.0, 14.41], [-3.86, 0.0, 14.41], [-3.86, 1.93, 15.78], [-3.86, 5.8, 15.78], [-1.93, 5.8, 17.14], [-5.8, 5.8, 17.14], [-5.8, 0.0, 18.51], [-1.93, 0.0, 18.51], [-0.01, 7.69, 19.84], [-3.86, 7.7, 19.87], [-3.84, 1.96, 21.19], [-3.86, 5.77, 21.28], [-5.81, 1.97, 22.44], [-5.8, 5.81, 22.63], [-5.62, 0.12, 23.95], [-1.91, 0.03, 24.06], [-3.8, 7.71, 25.63], [-0.36, 2.56, 35.68], [-5.77, 1.78, 33.82], [-0.36, 2.55, 32.12], [-5.77, 1.77, 30.42], [-0.33, 2.54, 28.4], [-5.77, 1.87, 26.29], [-7.64, 1.3, 24.3], [-5.0, 4.1, 35.68], [-2.68, 3.33, 33.82], [-5.0, 4.1, 32.12], [-2.68, 3.32, 30.42], [-4.91, 3.68, 28.67], [-2.58, 3.15, 26.59], [-4.07, 4.87, 24.95], [-6.55, 7.19, 35.68], [-4.22, 6.42, 33.82], [-6.54, 7.19, 32.12], [-4.22, 6.41, 30.42], [-6.62, 7.6, 28.57], [-4.39, 6.06, 27.57], [-6.56, 6.3, 25.44], [-3.46, 1.01, 35.68], [-1.13, 0.24, 33.82], [-3.45, 1.01, 32.12], [-1.13, 0.23, 30.42], [-3.51, 0.97, 28.35], [-1.19, 0.59, 26.5], [-3.93, 2.27, 24.27], [-1.91, 5.65, 35.68], [-7.32, 4.87, 33.82], [-1.91, 5.64, 32.12], [-7.31, 4.87, 30.42], [-1.95, 5.69, 28.66], [-7.26, 5.07, 27.75], [-1.72, 5.83, 25.62]], "relaxed_positions_A": [[-5.79, 1.93, 7.55], [-1.93, 3.62, 7.52], [-5.79, 4.12, 7.52], [-7.73, 0.0, 8.93], [-0.0, 3.86, 8.93], [-0.02, 5.79, 10.32], [-7.71, 1.93, 10.32], [-1.93, 5.8, 11.69], [-1.93, 1.93, 11.67], [-1.93, 3.86, 13.05], [-5.8, 3.86, 13.05], [-3.86, 3.86, 14.41], [0.0, 3.86, 14.41], [0.0, 5.8, 15.78], [0.0, 1.93, 15.78], [-5.8, 1.93, 17.14], [-1.93, 1.93, 17.14], [-1.93, 3.86, 18.51], [-5.8, 3.86, 18.51], [-3.85, 3.9, 19.87], [-0.0, 3.89, 19.88], [-0.01, 5.8, 21.29], [-0.03, 1.92, 21.19], [-1.93, 5.79, 22.71], [-1.92, 1.93, 22.61], [-2.01, 3.82, 24.11], [-5.94, 3.79, 24.03], [-0.07, 3.67, 25.59], [-1.93, 5.8, 7.55], [-5.79, 7.48, 7.52], [-1.93, 0.25, 7.52], [-3.86, 3.86, 8.93], [-3.86, 7.72, 8.93], [-3.88, 1.93, 10.32], [-3.85, 5.79, 10.32], [-5.79, 1.93, 11.69], [-5.8, 5.79, 11.67], [-5.8, 0.0, 13.05], [-1.93, 0.0, 13.05], [0.0, 0.0, 14.41], [-3.86, 0.0, 14.41], [-3.86, 1.93, 15.78], [-3.86, 5.8, 15.78], [-1.93, 5.8, 17.14], [-5.8, 5.8, 17.14], [-5.8, 0.0, 18.51], [-1.93, 0.0, 18.51], [-0.01, 7.69, 19.87], [-3.86, 7.7, 19.89], [-3.83, 1.95, 21.2], [-3.85, 5.78, 21.29], [-5.81, 1.97, 22.47], [-5.8, 5.81, 22.66], [-5.61, 0.11, 23.96], [-1.89, 0.02, 24.08], [-3.8, 7.71, 25.6], [-0.37, 2.56, 35.8], [-5.77, 1.78, 33.94], [-0.36, 2.55, 32.24], [-5.77, 1.77, 30.54], [-0.3, 2.54, 28.46], [-5.76, 1.88, 26.44], [-7.61, 1.26, 24.41], [-5.0, 4.1, 35.8], [-2.68, 3.33, 33.94], [-5.0, 4.09, 32.24], [-2.68, 3.32, 30.54], [-4.88, 3.75, 28.88], [-2.58, 3.15, 26.65], [-4.09, 4.88, 25.03], [-6.55, 7.19, 35.8], [-4.23, 6.42, 33.94], [-6.54, 7.18, 32.24], [-4.22, 6.41, 30.54], [-6.64, 7.53, 28.78], [-4.37, 6.1, 27.61], [-6.61, 6.31, 25.47], [-3.46, 1.01, 35.8], [-1.14, 0.24, 33.94], [-3.45, 1.0, 32.24], [-1.13, 0.23, 30.54], [-3.54, 0.99, 28.4], [-1.2, 0.59, 26.57], [-3.95, 2.28, 24.33], [-1.91, 5.65, 35.8], [-7.32, 4.87, 33.94], [-1.91, 5.64, 32.24], [-7.32, 4.86, 30.54], [-1.93, 5.67, 28.78], [-7.24, 5.06, 27.77], [-1.72, 5.82, 25.67]], "largest_force_eV_per_A": 0.033}, "notes_on_the_results": {"warnings": ["AlP's bare levels, and so the dipole, are those of its partly filled plane, and may be far from a real surface's. So may the line-up, where the crystals hardly bond.", "The joined cell has rearranged, moving an atom of Li in Li by 1.7 Å, and another search could end elsewhere.", "Alone, the slab of AlP has rearranged, moving an atom of Al by 1.2 Å. Its bare levels are that slab's, and the work is measured against it.", "In the joined cell, through much of the slab of Li, some distances between neighbours have changed by about 0.3 Å beyond any strain, so it may no longer have the structure that is named."]}, "run_times": ["structure search with the learned potential PET-MAD and D3 (91 atoms): 220 s on 16 vCPUs (AMD EPYC).", "r²SCAN+rVV10 potentials and edges of a bulk crystal in our DFT code (2 atoms): 12 s on 16 vCPUs (AMD EPYC).", "HSE06 band edges of a bulk crystal in our DFT code (2 atoms): 4 s on 16 vCPUs (AMD EPYC).", "r²SCAN+rVV10 relaxation of a slab in our DFT code, 4 runs (56 to 91 atoms): 24 to 244 s each on 16 vCPUs (AMD EPYC).", "r²SCAN+rVV10 single point of a slab in our DFT code, 4 runs (56 to 91 atoms): 61 to 125 s each on 16 vCPUs (Intel Xeon).", "r²SCAN+rVV10 relaxation of a slab in our DFT code (35 atoms): 41 s on 16 vCPUs (AMD EPYC).", "r²SCAN+rVV10 single point of a slab in our DFT code (35 atoms): 18 s on 16 vCPUs (AMD EPYC)."]}